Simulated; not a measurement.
{"material": "I4₁/amd HfSiO₄(101) on Fdd2 Ag₂O₃(010)", "family": "junctions of semiconductors and insulators", "design": {"substrate": "Ag2O3", "film": "HfSiO4", "fit": 1}, "method": "One abrupt interface between two stoichiometric slabs in vacuum, at 0 K, with the film strained to the substrate. Indices are on the axes of each space group's standard setting. Each crystal was relaxed beforehand in r²SCAN+rVV10 in VASP. The learned potential PET-MAD ranked its faces and endings, and with D3 chose the arrangement, and but for magnetic metals and some other magnets set the film's thinning and inner displacements and each slab's far face, which DFT holds as they are. r²SCAN+rVV10 in our DFT code (PAW, 480 eV, dipole correction) relaxed up to 6 Å on each side of the interface, and the same atoms of each slab alone, for up to three pairs of endings. The values are those of the pair with the highest work of separation less the cost of its two cuts, which is the potential's less what the bare slabs gain in DFT. Band edges are those of the unstrained bulk crystals in HSE06, plus any spin–orbit shift from r²SCAN in VASP, lined up by the atoms' potentials in each slab's middle, and followed to the interface along any field there.", "check_against_measurements": {"summary": "The valence offsets were compared with published measurements on 103 pairs, whatever face was measured, and the conduction offsets on 40, many of them derived from measured gaps. They were 0.91 and 0.93 eV off (root mean square). Half of the valence offsets were within 0.38 eV, but 19 missed by over 1 eV, and the worst by 3.9 eV. Sorted afterwards, those with a face that is said to be made neutral by a partly filled plane, or with a warning of a field, did no better than predicting no change, and those with a gap of over 6 eV were about 1.2 eV off. The work and the dipole are unchecked. About a fifth of the library was added after this comparison: most of its magnets, ordered alloys and semimetals, every crystal of over 24 atoms, and those with Pr, Nd or a noble gas.", "properties": {"valence offset": {"bar": "missed, with a mean error in a change of 0.92 eV, against a bar of 0.35 and 1.76 for predicting no change", "least_change_taken_as_resolved": "0.95 eV"}, "conduction offset": {"bar": "missed, with a mean error in a change of 0.70 eV, against a bar of 0.35 and 1.42 for predicting no change", "least_change_taken_as_resolved": "0.95 eV"}}}, "known_limit": "Our DFT code often warns that a k-mesh, which is shifted off Γ, lacks the crystal's symmetry. For 107 bulk crystals with that warning, the HSE06 gaps were within 0.1 eV of VASP's. Its effect on the slabs is untested.", "warnings": ["Nothing tests how far the two crystals would react in time, or whether this interface could be grown. Other faces, endings or oxygen contents can give very different values."], "caution": "Some of these results are doubtful; see the notes after them.", "substrate": {"formula": "Ag2O3", "space_group": "Fdd2", "lattice_lengths_A": [10.478, 12.9, 3.621], "face": "(010)", "cells_in_the_ending": 1, "outer_planes_before_relaxing": "O, Ag at 0.5 Å, O at 1.1 Å, Ag at 1.7 Å", "on_the_relaxed_bare_face": "each element's outermost atom lies at a depth of 0.0 Å for O and 0.5 Å for Ag", "hse06_gap_eV": 1.7, "r2scan_rvv10_gap_without_spin_orbit_coupling_eV": 0.71, "spin_orbit_coupling_included": true, "bare_ionisation_energy_eV": 7.64, "bare_electron_affinity_eV": 5.93}, "film": {"formula": "HfSiO4", "space_group": "I4_1/amd", "lattice_lengths_A": [6.557, 6.557, 5.963], "face": "(101)", "cells_in_the_ending": 1, "outer_planes_before_relaxing": "Hf, O₃ at 0.4 Å, SiO at 1.1 Å, SiO at 2.2 Å", "on_the_relaxed_bare_face": "each element's outermost atom lies at a depth of 0.0 Å for O, 0.3 Å for Hf and 0.8 Å for Si", "note": "The lattice lengths are the unstrained crystal's, and the bare levels the strained film's.", "hse06_gap_eV": 7.29, "r2scan_rvv10_gap_without_spin_orbit_coupling_eV": 6.06, "spin_orbit_coupling_included": true, "bare_ionisation_energy_eV": 7.47, "bare_electron_affinity_eV": 0.18}, "fit": "2 cells of HfSiO₄(101) on 3 of Ag₂O₃(010), with [1-1-1] along [101], in 56.9 Å² and 225 atoms; the film is strained by +1.1% and −3.2% in the plane and +0.6% along its normal", "values": {"valence_offset_eV": -0.04, "conduction_offset_eV": 5.55, "work_of_separation_J_per_m2": 1.75, "shortest_distance_across_A": 2.08, "interface_dipole_eV": -0.2, "alignment": "between types I and II, as the two valence edges are nearly level"}, "standard_errors": {}, "definitions": {"valence_offset_eV": "The film's valence edge less the substrate's.", "conduction_offset_eV": "The film's conduction edge less the substrate's.", "work_of_separation_J_per_m2": "The energy to part the interface into two relaxed slabs, with the film still strained.", "shortest_distance_across_A": "The shortest distance between an atom of the substrate and one of the film.", "interface_dipole_eV": "How far joining raises the film's levels against the substrate's, from where a common vacuum level puts them."}, "search": ["the learned potential PET-MAD, with D3's dispersion, relaxed 32 placings, and has a work of separation of 1.88 J/m² for this one", "Ag₂O₃ ends, before relaxing and in one cell of its face, in O, Ag at 0.5 Å, O at 1.1 Å, Ag at 1.7 Å", "HfSiO₄ ends, before relaxing and in one cell of its face, in Hf, O₃ at 0.4 Å, SiO at 1.1 Å, SiO at 2.2 Å"], "other_endings": [], "bonding": "shortest distance across 2.08 Å (O–Ag, the film's atom first); contacts within 1.17 times their covalent radii and 0.7 Å of both atoms' shortest: O–Ag 5.3 per nm² at 2.08–2.47 Å, Hf–O 8.8 per nm² at 2.18–2.35 Å", "structure": {"cell_A": [[1.81, 5.239, 0.0], [-9.052, 5.239, 0.0], [0.0, 0.0, 57.6]], "symbols": "O Ag O Ag O O Ag O Ag O O Ag O Ag O O Ag O Ag O O Ag O Ag O O Ag O Ag O O Ag O Ag O O Ag O Ag O O Ag O Ag O O Ag O Ag O O Ag O Ag O O Ag O Ag O O Ag O Ag O O Ag O Ag O O Ag O Ag O O Ag O Ag O O Ag O Ag O O Ag O Ag O O Ag O Ag O O Ag O Ag O O Ag O Ag O Hf O O O O Si Si O O O O Hf Hf O O O O Si Si O O O O Hf Hf O O O O Si Si O O O O Hf Hf O O O O Si Si O O O O Hf Hf O O O O Si Si O O O O Hf Hf O O O O Si Si O O O O Hf Hf O O O O Si Si O O O O Hf Hf O O O O Si Si O O O O Hf Hf O O O O Si Si O O O O Hf Hf O O O O Si Si O O O O Hf", "substrate_atoms": 105, "positions_from_the_learned_potential_A": [[-2.82, 7.87, 6.96], [-6.01, 3.94, 7.43], [-3.83, 5.26, 7.71], [-2.63, 6.67, 8.52], [-4.86, 8.02, 9.11], [-2.23, 5.41, 10.12], [-5.43, 9.23, 10.6], [-3.07, 7.86, 11.23], [-5.45, 6.46, 11.81], [-7.66, 5.06, 12.27], [-4.94, 7.68, 13.37], [-6.33, 9.09, 13.83], [-2.15, 5.24, 14.43], [-4.52, 6.62, 15.04], [-3.13, 8.04, 15.5], [-4.03, 5.42, 16.6], [-5.43, 4.0, 17.06], [-4.87, 7.86, 17.66], [-3.62, 6.47, 18.26], [-5.84, 5.06, 18.72], [-3.13, 7.68, 19.82], [-6.33, 3.86, 20.28], [-3.96, 5.24, 20.88], [-2.71, 6.62, 21.49], [-4.94, 8.04, 21.95], [-2.22, 5.42, 23.05], [-5.43, 9.24, 23.47], [-3.12, 7.86, 24.17], [-5.43, 6.43, 24.75], [-7.61, 5.08, 25.11], [-5.07, 7.48, 26.41], [-6.3, 9.17, 26.68], [-1.96, 5.02, 27.82], [-4.8, 6.45, 28.23], [-3.61, 8.09, 28.5], [-6.44, 7.87, 6.96], [1.23, 3.94, 7.43], [-7.45, 5.26, 7.71], [-6.26, 6.67, 8.52], [0.57, 2.78, 9.11], [-5.85, 5.41, 10.12], [-0.0, 3.99, 10.6], [-6.69, 7.86, 11.23], [-0.02, 1.22, 11.81], [-0.41, 5.06, 12.27], [0.49, 2.44, 13.37], [-0.9, 3.86, 13.83], [-5.77, 5.24, 14.43], [-8.14, 6.62, 15.04], [-6.75, 8.04, 15.5], [-7.66, 5.42, 16.6], [-7.24, 9.24, 17.06], [0.56, 2.62, 17.66], [-7.24, 6.47, 18.26], [1.4, 5.06, 18.72], [-6.75, 7.68, 19.82], [0.91, 3.86, 20.28], [-7.58, 5.24, 20.88], [-6.33, 6.62, 21.49], [0.49, 2.8, 21.95], [-5.84, 5.42, 23.05], [-0.03, 4.02, 23.5], [-6.65, 7.85, 24.13], [0.03, 1.25, 24.7], [-0.41, 5.09, 25.18], [0.65, 2.5, 26.19], [-0.89, 3.81, 26.67], [-6.16, 5.06, 27.7], [-8.01, 6.88, 27.96], [-6.6, 8.36, 28.43], [-1.01, 2.63, 6.96], [-2.39, 3.94, 7.43], [-0.21, 5.26, 7.71], [-0.82, 1.44, 8.52], [-3.05, 2.78, 9.11], [1.39, 5.41, 10.12], [-3.62, 3.99, 10.6], [-1.26, 2.62, 11.23], [-1.83, 6.46, 11.81], [-4.03, 5.06, 12.27], [-3.13, 2.44, 13.37], [-4.52, 3.86, 13.83], [1.47, 5.24, 14.43], [-0.9, 6.62, 15.04], [-1.32, 2.8, 15.5], [-0.41, 5.42, 16.6], [-1.81, 4.0, 17.06], [-3.06, 2.62, 17.66], [-1.81, 1.24, 18.26], [-2.22, 5.06, 18.72], [-1.32, 2.44, 19.82], [-2.71, 3.86, 20.28], [-0.34, 5.24, 20.88], [-0.9, 1.38, 21.49], [-3.13, 2.8, 21.95], [1.4, 5.42, 23.05], [-3.65, 3.99, 23.55], [-1.26, 2.64, 24.18], [-1.86, 6.46, 24.75], [-4.09, 4.97, 25.28], [-3.36, 2.31, 26.44], [-4.83, 3.73, 26.81], [-0.18, 0.23, 27.34], [-0.74, 6.56, 28.05], [-1.24, 2.75, 28.25], [-7.65, 7.47, 50.39], [-6.79, 5.72, 50.62], [0.06, 3.65, 50.64], [-0.28, 1.05, 50.11], [-6.11, 8.62, 49.74], [-1.13, 4.34, 49.83], [-0.19, 1.1, 48.54], [-7.9, 7.31, 48.38], [-0.99, 4.46, 48.16], [-7.33, 10.21, 47.72], [-1.45, 1.68, 47.72], [-6.38, 8.43, 47.41], [-0.01, 5.19, 46.37], [0.9, 3.39, 46.0], [-6.79, 6.68, 45.99], [-5.41, 9.15, 45.74], [-0.35, 1.03, 45.24], [-8.09, 7.22, 45.2], [-5.25, 9.26, 44.13], [-0.32, 4.97, 44.09], [-7.93, 7.33, 43.6], [-1.57, 2.62, 43.31], [-6.53, 9.79, 43.31], [-0.66, 0.8, 42.99], [-6.9, 8.08, 41.9], [-0.57, 6.25, 41.58], [0.78, 4.32, 41.59], [0.37, 1.54, 41.3], [-5.43, 9.14, 40.8], [-0.51, 4.85, 40.76], [0.53, 1.65, 39.69], [-7.21, 7.84, 39.66], [-0.35, 4.96, 39.16], [-8.47, 5.49, 38.88], [-0.75, 2.18, 38.87], [-5.75, 8.9, 38.55], [0.69, 5.7, 37.47], [-7.47, 9.12, 37.14], [-6.12, 7.19, 37.15], [-1.1, 4.41, 36.86], [0.34, 1.53, 36.36], [-7.4, 7.72, 36.33], [-0.94, 4.52, 35.25], [0.37, 5.47, 35.22], [-7.23, 7.83, 34.73], [-0.87, 3.11, 34.46], [-7.68, 5.04, 34.48], [0.03, 1.29, 34.07], [-6.21, 8.6, 33.01], [-1.62, 1.58, 32.63], [1.42, 4.81, 32.65], [-7.9, 7.18, 32.44], [-1.19, 4.52, 32.03], [0.16, 5.41, 31.8], [-7.84, 7.4, 30.83], [-6.52, 8.36, 30.86], [0.17, 5.5, 30.18], [-7.69, 6.07, 29.84], [-0.09, 2.87, 30.31], [-1.51, 4.19, 29.85], [-2.22, 7.47, 50.39], [-1.36, 5.72, 50.62], [-5.37, 3.65, 50.64], [-3.9, 6.29, 50.11], [-2.49, 3.38, 49.74], [-6.57, 4.34, 49.83], [-3.82, 6.34, 48.54], [-2.47, 7.31, 48.38], [-6.42, 4.46, 48.16], [-3.71, 4.97, 47.72], [-5.07, 6.92, 47.72], [-2.76, 3.2, 47.41], [-5.44, 5.19, 46.37], [-4.53, 3.39, 46.0], [-1.36, 6.68, 45.99], [-1.79, 3.92, 45.74], [-3.97, 6.27, 45.24], [-2.66, 7.22, 45.2], [-1.63, 4.02, 44.13], [-5.75, 4.97, 44.09], [-2.5, 7.33, 43.6], [-5.19, 7.86, 43.31], [-2.9, 4.56, 43.31], [-4.28, 6.04, 42.99], [-3.28, 2.84, 41.9], [-6.0, 6.25, 41.58], [-4.65, 4.32, 41.59], [-3.26, 6.78, 41.3], [-1.81, 3.9, 40.8], [-5.94, 4.85, 40.76], [-3.09, 6.89, 39.69], [-3.59, 2.6, 39.66], [-5.78, 4.96, 39.16], [-3.04, 5.49, 38.88], [-4.37, 7.42, 38.87], [-2.13, 3.66, 38.55], [-4.74, 5.7, 37.47], [-3.85, 3.88, 37.14], [-2.5, 1.95, 37.15], [-6.53, 4.41, 36.86], [-3.28, 6.77, 36.36], [-3.78, 2.48, 36.33], [-6.37, 4.52, 35.25], [-5.06, 5.47, 35.22], [-3.61, 2.59, 34.74], [-4.47, 8.37, 34.43], [-2.26, 5.04, 34.49], [-3.59, 6.53, 34.09], [-2.6, 3.34, 33.05], [-5.24, 6.8, 32.67], [-4.0, 4.8, 32.66], [-2.42, 7.2, 32.5], [-6.66, 4.64, 31.94], [-5.24, 5.42, 31.81], [-2.49, 7.35, 30.88], [-3.02, 3.12, 30.7], [-5.13, 5.39, 30.17], [-2.41, 6.0, 30.04], [-3.94, 7.96, 30.65], [-6.83, 4.1, 29.72]], "relaxed_positions_A": [[-2.82, 7.87, 6.96], [-6.01, 3.94, 7.43], [-3.83, 5.26, 7.71], [-2.63, 6.67, 8.52], [-4.86, 8.02, 9.11], [-2.23, 5.41, 10.12], [-5.43, 9.23, 10.6], [-3.07, 7.86, 11.23], [-5.45, 6.46, 11.81], [-7.66, 5.06, 12.27], [-4.94, 7.68, 13.37], [-6.33, 9.09, 13.83], [-2.15, 5.24, 14.43], [-4.52, 6.62, 15.04], [-3.13, 8.04, 15.5], [-4.03, 5.42, 16.6], [-5.43, 4.0, 17.06], [-4.87, 7.86, 17.66], [-3.62, 6.47, 18.26], [-5.84, 5.06, 18.72], [-3.13, 7.68, 19.82], [-6.33, 3.86, 20.28], [-3.96, 5.24, 20.88], [-2.71, 6.62, 21.49], [-4.94, 8.04, 21.95], [-2.22, 5.42, 23.05], [-5.41, 9.23, 23.48], [-3.07, 7.85, 24.18], [-5.41, 6.43, 24.73], [-7.61, 5.08, 25.1], [-5.05, 7.48, 26.38], [-6.28, 9.18, 26.68], [-2.0, 5.0, 27.8], [-4.81, 6.45, 28.2], [-3.6, 8.05, 28.48], [-6.44, 7.87, 6.96], [1.23, 3.94, 7.43], [-7.45, 5.26, 7.71], [-6.26, 6.67, 8.52], [0.57, 2.78, 9.11], [-5.85, 5.41, 10.12], [-0.0, 3.99, 10.6], [-6.69, 7.86, 11.23], [-0.02, 1.22, 11.81], [-0.41, 5.06, 12.27], [0.49, 2.44, 13.37], [-0.9, 3.86, 13.83], [-5.77, 5.24, 14.43], [-8.14, 6.62, 15.04], [-6.75, 8.04, 15.5], [-7.66, 5.42, 16.6], [-7.24, 9.24, 17.06], [0.56, 2.62, 17.66], [-7.24, 6.47, 18.26], [1.4, 5.06, 18.72], [-6.75, 7.68, 19.82], [0.91, 3.86, 20.28], [-7.58, 5.24, 20.88], [-6.33, 6.62, 21.49], [0.49, 2.8, 21.95], [-5.84, 5.42, 23.05], [-0.0, 4.01, 23.51], [-6.63, 7.84, 24.12], [0.05, 1.25, 24.68], [-0.42, 5.07, 25.18], [0.63, 2.5, 26.16], [-0.89, 3.8, 26.67], [-6.14, 5.05, 27.7], [-8.01, 6.87, 27.93], [-6.58, 8.35, 28.41], [-1.01, 2.63, 6.96], [-2.39, 3.94, 7.43], [-0.21, 5.26, 7.71], [-0.82, 1.44, 8.52], [-3.05, 2.78, 9.11], [1.39, 5.41, 10.12], [-3.62, 3.99, 10.6], [-1.26, 2.62, 11.23], [-1.83, 6.46, 11.81], [-4.03, 5.06, 12.27], [-3.13, 2.44, 13.37], [-4.52, 3.86, 13.83], [1.47, 5.24, 14.43], [-0.9, 6.62, 15.04], [-1.32, 2.8, 15.5], [-0.41, 5.42, 16.6], [-1.81, 4.0, 17.06], [-3.06, 2.62, 17.66], [-1.81, 1.24, 18.26], [-2.22, 5.06, 18.72], [-1.32, 2.44, 19.82], [-2.71, 3.86, 20.28], [-0.34, 5.24, 20.88], [-0.9, 1.38, 21.49], [-3.13, 2.8, 21.95], [1.4, 5.42, 23.05], [-3.62, 3.99, 23.56], [-1.25, 2.63, 24.15], [-1.83, 6.44, 24.75], [-4.09, 4.98, 25.27], [-3.3, 2.28, 26.43], [-4.79, 3.72, 26.82], [-0.18, 0.22, 27.31], [-0.76, 6.54, 28.06], [-1.25, 2.71, 28.26], [-7.66, 7.49, 50.38], [-6.8, 5.74, 50.6], [0.06, 3.67, 50.62], [-0.28, 1.07, 50.1], [-6.11, 8.64, 49.73], [-1.14, 4.36, 49.82], [-0.2, 1.12, 48.53], [-7.91, 7.33, 48.36], [-0.99, 4.47, 48.14], [-7.33, 10.23, 47.7], [-1.45, 1.7, 47.7], [-6.38, 8.45, 47.39], [-0.01, 5.21, 46.35], [0.9, 3.41, 45.98], [-6.8, 6.7, 45.97], [-5.41, 9.17, 45.72], [-0.35, 1.05, 45.22], [-8.09, 7.24, 45.18], [-5.25, 9.28, 44.11], [-0.32, 4.99, 44.08], [-7.93, 7.35, 43.58], [-1.57, 2.64, 43.3], [-6.53, 9.81, 43.29], [-0.67, 0.82, 42.97], [-6.9, 8.1, 41.89], [-0.57, 6.27, 41.57], [0.77, 4.34, 41.57], [0.36, 1.56, 41.28], [-5.44, 9.16, 40.78], [-0.51, 4.87, 40.75], [0.52, 1.67, 39.68], [-7.22, 7.86, 39.64], [-0.35, 4.98, 39.14], [-8.47, 5.51, 38.86], [-0.75, 2.2, 38.85], [-5.76, 8.92, 38.54], [0.68, 5.72, 37.45], [-7.47, 9.14, 37.13], [-6.13, 7.21, 37.13], [-1.11, 4.43, 36.84], [0.34, 1.55, 36.34], [-7.41, 7.74, 36.31], [-0.94, 4.54, 35.24], [0.37, 5.48, 35.2], [-7.24, 7.85, 34.7], [-0.87, 3.13, 34.43], [-7.69, 5.06, 34.44], [0.01, 1.31, 34.07], [-6.22, 8.61, 33.01], [-1.63, 1.6, 32.59], [1.41, 4.82, 32.6], [-7.92, 7.18, 32.42], [-1.2, 4.52, 31.99], [0.14, 5.43, 31.77], [-7.85, 7.4, 30.82], [-6.53, 8.36, 30.84], [0.13, 5.52, 30.12], [-7.71, 6.07, 29.83], [-0.08, 2.89, 30.28], [-1.55, 4.18, 29.84], [-2.23, 7.49, 50.38], [-1.36, 5.74, 50.6], [-5.37, 3.67, 50.62], [-3.91, 6.31, 50.1], [-2.49, 3.4, 49.73], [-6.57, 4.36, 49.82], [-3.82, 6.36, 48.53], [-2.48, 7.33, 48.36], [-6.42, 4.47, 48.14], [-3.71, 4.99, 47.7], [-5.07, 6.94, 47.7], [-2.76, 3.22, 47.39], [-5.44, 5.21, 46.35], [-4.53, 3.41, 45.98], [-1.37, 6.7, 45.97], [-1.79, 3.94, 45.72], [-3.97, 6.29, 45.22], [-2.66, 7.24, 45.18], [-1.63, 4.04, 44.11], [-5.75, 4.99, 44.08], [-2.5, 7.35, 43.58], [-5.19, 7.88, 43.3], [-2.91, 4.58, 43.29], [-4.29, 6.05, 42.97], [-3.28, 2.86, 41.89], [-6.0, 6.27, 41.57], [-4.66, 4.34, 41.57], [-3.26, 6.8, 41.28], [-1.82, 3.92, 40.78], [-5.94, 4.87, 40.75], [-3.1, 6.91, 39.68], [-3.6, 2.62, 39.64], [-5.78, 4.98, 39.14], [-3.04, 5.51, 38.86], [-4.38, 7.44, 38.85], [-2.14, 3.68, 38.54], [-4.75, 5.72, 37.45], [-3.85, 3.9, 37.13], [-2.51, 1.97, 37.13], [-6.54, 4.43, 36.84], [-3.28, 6.79, 36.34], [-3.79, 2.5, 36.31], [-6.37, 4.54, 35.24], [-5.06, 5.48, 35.2], [-3.61, 2.61, 34.72], [-4.47, 8.39, 34.4], [-2.26, 5.06, 34.46], [-3.61, 6.55, 34.1], [-2.61, 3.35, 33.05], [-5.24, 6.82, 32.64], [-4.0, 4.8, 32.63], [-2.44, 7.21, 32.48], [-6.66, 4.63, 31.92], [-5.24, 5.43, 31.78], [-2.51, 7.33, 30.87], [-3.05, 3.1, 30.64], [-5.14, 5.39, 30.14], [-2.44, 5.99, 30.04], [-3.95, 7.95, 30.59], [-6.86, 4.11, 29.73]], "largest_force_eV_per_A": 0.038}, "notes_on_the_results": {"warnings": ["Alone, the slab of Ag₂O₃ has states deep in its gap, as a face that isn't fully reconstructed does. Its bare levels, the dipole and the work may therefore be far from a real surface's, and so may the line-up where the crystals hardly bond.", "The slab of HfSiO₄ carries a field, by which its levels are put 0.25 eV higher at the interface than in its middle. The values are less sure for that."]}, "run_times": ["structure search with the learned potential PET-MAD and D3 (225 atoms): 547 s on 16 vCPUs (AMD EPYC).", "r²SCAN+rVV10 potentials and edges of a bulk crystal in our DFT code, 2 runs (10 to 12 atoms): 7 to 10 s each on 16 vCPUs (AMD EPYC, Intel Xeon).", "HSE06 band edges of a bulk crystal in our DFT code, 2 runs (10 to 12 atoms): 29 s each on 16 vCPUs (Intel Xeon).", "r²SCAN+rVV10 relaxation of a slab in our DFT code, 3 runs (105 to 225 atoms): 137 to 1,153 s each on 16 vCPUs (Intel Xeon).", "r²SCAN+rVV10 single point of a slab in our DFT code, 3 runs (105 to 225 atoms): 74 to 554 s each on 16 vCPUs (Intel Xeon)."]}